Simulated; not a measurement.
{"material": "I4₁/amd GdVO₄(110) on I-42d SiO₂(001)", "family": "junctions of semiconductors and insulators", "design": {"substrate": "SiO2 I-42d", "film": "GdVO4", "fit": 1}, "method": "One abrupt interface between two stoichiometric slabs in vacuum, at 0 K, with the film strained to the substrate. Indices are on the axes of each space group's standard setting. Each crystal was relaxed beforehand in r²SCAN+rVV10 in VASP. The learned potential PET-MAD ranked its faces and endings, and with D3 chose the arrangement, and but for magnetic metals and some other magnets set the film's thinning and inner displacements and each slab's far face, which DFT holds as they are. r²SCAN+rVV10 in our DFT code (PAW, 480 eV, dipole correction) relaxed up to 6 Å on each side of the interface, and the same atoms of each slab alone, for up to three pairs of endings. The values are those of the pair with the highest work of separation less the cost of its two cuts, which is the potential's less what the bare slabs gain in DFT. That pair's bare substrate is then looked up in a table, made once beforehand, of the slabs that this library's calculations relaxed for the same cut of that face. The lowest in the same cell and on the same k-mesh is taken, unless one on another mesh, or in a smaller cell that tiles this one, is clearly lower. Any with more paired anions is passed over. The table's slab is run as it stands, in this cell and on this k-mesh, and here it's 0.73 J/m² lower than the search's own. So the work of separation, the substrate's bare levels and the dipole are that slab's. The bare film is the search's own, and may not be its lowest. The field that carries the joined cell's band edges to the interface is still fitted with the search's own slab. Band edges are those of the unstrained bulk crystals in HSE06, plus any spin–orbit shift, lined up by the atoms' potentials in each slab's middle, and followed to the interface along any field there. The spin–orbit shifts of GdVO₄ are from r²SCAN in VASP.", "check_against_measurements": {"summary": "The valence offsets were compared with published measurements on 103 pairs, whatever face was measured, and the conduction offsets on 40, many of them derived from measured gaps. They were 0.91 and 0.93 eV off (root mean square). Half of the valence offsets were within 0.38 eV, but 19 missed by over 1 eV, and the worst by 3.9 eV. Sorted afterwards, those with a face that is said to be made neutral by a partly filled plane, or with a warning of a field, did no better than predicting no change, and those with a gap of over 6 eV were about 1.2 eV off. The work and the dipole are unchecked. About a fifth of the library was added after this comparison: most of its magnets, ordered alloys and semimetals, every crystal of over 24 atoms, and those with Pr, Nd or a noble gas.", "properties": {"valence offset": {"bar": "missed, with a mean error in a change of 0.92 eV, against a bar of 0.35 and 1.76 for predicting no change", "least_change_taken_as_resolved": "0.95 eV"}, "conduction offset": {"bar": "missed, with a mean error in a change of 0.70 eV, against a bar of 0.35 and 1.42 for predicting no change", "least_change_taken_as_resolved": "0.95 eV"}}}, "known_limit": "Where our DFT code holds a lanthanide's 4f shell in the core, it uses pslibrary's PAW files with an added f projector. That projector was set by agreement with VASP, so a repeat in VASP isn't wholly independent. Our DFT code often warns that a k-mesh, which is shifted off Γ, lacks the crystal's symmetry. For 107 bulk crystals with that warning, the HSE06 gaps were within 0.1 eV of VASP's. Its effect on the slabs is untested.", "warnings": ["The 4f electrons of Gd are held in the core, as for a trivalent atom, by pslibrary's PAW files with an added f projector that was set by agreement with VASP.", "Nothing tests how far the two crystals would react in time, or whether this interface could be grown. Other faces, endings or oxygen contents can give very different values."], "caution": "Some of these results are doubtful; see the notes after them.", "substrate": {"formula": "SiO2", "space_group": "I-42d", "lattice_lengths_A": [4.886, 4.886, 7.298], "face": "(001)", "cells_in_the_ending": 1, "outer_planes_before_relaxing": "O, Si at 0.9 Å, O₂ at 1.8 Å, Si at 2.7 Å (the cut goes through a plane of O₂, and leaves it partly filled, with O)", "on_the_relaxed_bare_face": "each element's outermost atom lies at a depth of 0.0 Å for O and 1.1 Å for Si", "hse06_gap_eV": 7.83, "r2scan_rvv10_gap_without_spin_orbit_coupling_eV": 6.53, "spin_orbit_coupling_included": false, "bare_ionisation_energy_eV": 9.82, "bare_electron_affinity_eV": 1.99}, "film": {"formula": "GdVO4", "space_group": "I4_1/amd", "lattice_lengths_A": [7.159, 7.159, 6.317], "face": "(110)", "cells_in_the_ending": 1, "outer_planes_before_relaxing": "O₂, GdV at 0.9 Å, O₂ at 1.9 Å, O₂ at 2.5 Å", "on_the_relaxed_bare_face": "each element's outermost atom lies at a depth of 0.0 Å for O, 0.9 Å for V and 1.0 Å for Gd", "note": "The lattice lengths are the unstrained crystal's, and the bare levels the strained film's.", "hse06_gap_eV": 4.46, "r2scan_rvv10_gap_without_spin_orbit_coupling_eV": 3.31, "spin_orbit_coupling_included": true, "bare_ionisation_energy_eV": 8.62, "bare_electron_affinity_eV": 4.16}, "fit": "3 cells of GdVO₄(110) on 4 of SiO₂(001), with [1-10] along [100], in 95.5 Å² and 264 atoms; the film is strained by +3.1% and −3.5% in the plane and +0.9% along its normal", "values": {"valence_offset_eV": -0.14, "conduction_offset_eV": -3.51, "work_of_separation_J_per_m2": 1.12, "shortest_distance_across_A": 1.64, "interface_dipole_eV": -1.33, "alignment": "between types I and II, as the two valence edges are nearly level"}, "standard_errors": {}, "definitions": {"valence_offset_eV": "The film's valence edge less the substrate's.", "conduction_offset_eV": "The film's conduction edge less the substrate's.", "work_of_separation_J_per_m2": "The energy to part the interface into two relaxed slabs, with the film still strained.", "shortest_distance_across_A": "The shortest distance between an atom of the substrate and one of the film.", "interface_dipole_eV": "How far joining raises the film's levels against the substrate's, from where a common vacuum level puts them."}, "search": ["the learned potential PET-MAD, with D3's dispersion, relaxed 32 placings, and has a work of separation of 1.89 J/m² for this one, against its own bare slabs", "SiO₂ ends, before relaxing and in one cell of its face, in O, Si at 0.9 Å, O₂ at 1.8 Å, Si at 2.7 Å (the cut goes through a plane of O₂, and leaves it partly filled, with O)", "GdVO₄ ends, before relaxing and in one cell of its face, in O₂, GdV at 0.9 Å, O₂ at 1.9 Å, O₂ at 2.5 Å", "the potential has no spin, and was given Y in place of Gd"], "other_endings": [], "bonding": "shortest distance across 1.64 Å (O–Si, the film's atom first); contacts within 1.17 times their covalent radii and 0.7 Å of both atoms' shortest: O–Si 3.1 per nm² at 1.64–1.69 Å, Gd–O 3.1 per nm² at 2.07–2.15 Å", "structure": {"cell_A": [[-9.771, 0.0, 0.0], [-4.886, -9.771, 0.0], [0.0, 0.0, 51.84]], "symbols": "O Si O O Si O O Si O O Si O O Si O O Si O O Si O O Si O O Si O O Si O O Si O O Si O O Si O O Si O O Si O O Si O O Si O O Si O O Si O O Si O O Si O O Si O O Si O O Si O O Si O O Si O O Si O O Si O O Si O O Si O O Si O O Si O O Si O O Si O O Si O O Si O O Si O O Si O O Si O O Si O O O Gd V O O O O Gd V O O O O Gd V O O O O Gd V O O O O Gd V O O O O Gd V O O O O Gd V O O O O Gd V O O O O Gd V O O O O Gd V O O O O Gd V O O O O Gd V O O O O Gd V O O O O Gd V O O O O Gd V O O O O Gd V O O O O Gd V O O O O Gd V O O O O Gd V O O O O Gd V O O O O Gd V O O O O Gd V O O O O Gd V O O O O Gd V O O", "substrate_atoms": 120, "positions_from_the_learned_potential_A": [[-7.59, -1.72, 6.72], [-7.09, -0.61, 7.61], [-5.57, -0.36, 8.03], [-7.98, -4.47, 8.47], [-9.44, -4.69, 9.15], [-5.14, -3.32, 9.76], [-9.22, -0.89, 10.32], [-9.71, -2.28, 10.96], [-8.57, -2.94, 11.89], [-6.14, -1.95, 11.82], [-7.33, -2.44, 12.79], [-7.86, -1.22, 13.7], [-6.8, -3.66, 13.7], [-7.33, -0.0, 14.62], [-6.11, -0.53, 15.53], [-8.55, -4.36, 15.53], [-9.77, -4.89, 16.44], [-5.41, -3.66, 17.35], [-9.24, -1.22, 17.35], [-9.77, -2.44, 18.26], [-8.56, -2.87, 19.27], [-6.12, -1.91, 19.13], [-7.2, -2.6, 20.12], [-7.35, -1.6, 21.37], [-6.59, -3.98, 20.7], [-7.4, -0.13, 22.02], [-11.29, -9.65, 23.26], [-8.04, -4.33, 22.88], [-9.59, -4.03, 23.25], [-9.93, -2.53, 22.67], [-2.71, -1.72, 6.72], [-2.2, -0.61, 7.61], [-0.68, -0.36, 8.03], [-3.1, -4.47, 8.47], [-4.55, -4.69, 9.15], [-10.03, -3.32, 9.76], [-4.33, -0.89, 10.32], [-4.83, -2.28, 10.96], [-3.69, -2.94, 11.89], [-1.26, -1.95, 11.82], [-2.44, -2.44, 12.79], [-2.97, -1.22, 13.7], [-1.92, -3.66, 13.7], [-2.44, -0.0, 14.62], [-1.22, -0.53, 15.53], [-3.66, -4.36, 15.53], [-4.89, -4.89, 16.44], [-10.3, -3.66, 17.35], [-4.36, -1.22, 17.35], [-4.89, -2.44, 18.26], [-3.67, -2.98, 19.13], [-1.24, -1.96, 19.19], [-2.48, -2.48, 20.09], [-3.02, -1.29, 21.03], [-2.12, -3.77, 20.94], [-7.53, -9.75, 21.9], [-1.66, -0.39, 23.11], [-3.31, -4.74, 23.14], [-4.56, -5.54, 23.8], [-4.39, -0.94, 24.58], [-7.59, -6.61, 6.72], [-7.09, -5.5, 7.61], [-5.57, -5.24, 8.03], [-7.98, -9.35, 8.47], [-9.44, -9.57, 9.15], [-5.14, -8.21, 9.76], [-9.22, -5.77, 10.32], [-9.71, -7.17, 10.96], [-8.57, -7.82, 11.89], [-6.14, -6.84, 11.82], [-7.33, -7.33, 12.79], [-7.86, -6.11, 13.7], [-6.8, -8.55, 13.7], [-7.33, -4.89, 14.62], [-6.11, -5.41, 15.53], [-8.55, -9.24, 15.53], [-4.89, 0.0, 16.44], [-5.41, -8.55, 17.35], [-9.24, -6.11, 17.35], [-9.77, -7.33, 18.26], [-8.54, -7.85, 19.16], [-6.11, -6.83, 19.18], [-7.31, -7.41, 20.1], [-7.75, -6.26, 21.13], [-6.79, -8.7, 20.92], [-7.02, -5.03, 21.87], [-5.75, -5.56, 22.71], [-8.85, -9.07, 22.53], [-9.79, -9.43, 23.8], [-9.76, -4.05, 24.81], [-12.48, -6.61, 6.72], [-11.97, -5.5, 7.61], [-10.45, -5.24, 8.03], [-12.87, -9.35, 8.47], [-14.32, -9.57, 9.15], [-10.03, -8.21, 9.76], [-4.33, -5.77, 10.32], [-4.83, -7.17, 10.96], [-13.46, -7.82, 11.89], [-11.03, -6.84, 11.82], [-12.21, -7.33, 12.79], [-12.74, -6.11, 13.7], [-11.69, -8.55, 13.7], [-2.44, -4.89, 14.62], [-10.99, -5.41, 15.53], [-13.44, -9.24, 15.53], [0.0, 0.0, 16.44], [-10.3, -8.55, 17.35], [-4.36, -6.11, 17.35], [-4.89, -7.33, 18.26], [-13.44, -7.83, 19.17], [-10.98, -6.89, 19.23], [-12.2, -7.47, 20.12], [-12.55, -6.33, 21.2], [-11.87, -8.84, 20.88], [-12.02, -5.01, 21.96], [-10.52, -5.16, 22.54], [-8.91, -0.02, 22.6], [-9.96, -1.04, 23.29], [-4.19, -6.95, 24.44], [-5.57, -7.86, 45.12], [-11.98, -7.07, 45.11], [-6.33, -5.84, 44.05], [-11.21, -5.84, 44.25], [-7.32, -7.97, 43.3], [-10.22, -6.96, 43.3], [-7.83, -5.32, 42.54], [-9.7, -9.61, 42.54], [-8.77, -7.47, 41.67], [-8.77, -4.21, 41.63], [-9.69, -5.32, 40.72], [-7.86, -9.62, 40.71], [-10.3, -7.98, 40.04], [-7.24, -6.95, 40.03], [-11.21, -5.84, 39.11], [-6.33, -5.84, 39.11], [-12.12, -7.97, 38.18], [-5.42, -6.96, 38.18], [-7.86, -8.59, 37.49], [-9.67, -6.34, 37.49], [-8.77, -4.21, 36.56], [-8.77, -7.47, 36.56], [-9.69, -8.58, 35.64], [-7.85, -6.36, 35.63], [-5.41, -7.98, 34.93], [-12.14, -6.95, 34.93], [-6.32, -5.84, 34.0], [-11.21, -5.84, 34.01], [-7.23, -7.97, 33.08], [-10.3, -6.96, 33.08], [-7.86, -5.33, 32.38], [-9.67, -9.6, 32.38], [-8.77, -7.47, 31.45], [-8.77, -4.21, 31.46], [-9.69, -5.31, 30.51], [-7.85, -9.61, 30.52], [-10.27, -8.0, 29.86], [-7.26, -6.97, 29.81], [-11.26, -5.83, 28.89], [-6.29, -5.85, 28.95], [-12.12, -7.9, 28.09], [-5.46, -6.96, 27.94], [-7.95, -8.67, 27.09], [-9.75, -6.39, 27.23], [-8.76, -4.37, 26.57], [-8.8, -7.42, 26.21], [-9.74, -8.18, 24.91], [-7.75, -6.31, 25.62], [-5.57, -1.35, 45.12], [-2.21, -0.56, 45.11], [-11.21, -9.1, 44.05], [-6.33, -9.1, 44.25], [-7.32, -1.46, 43.3], [-0.45, -0.45, 43.3], [-12.72, -8.58, 42.54], [-9.7, -3.1, 42.54], [-8.77, -0.95, 41.67], [-3.88, -7.47, 41.63], [-4.8, -8.57, 40.72], [-7.86, -3.1, 40.71], [-10.3, -1.47, 40.04], [-7.24, -0.44, 40.03], [-6.32, -9.1, 39.11], [-11.21, -9.1, 39.11], [-2.34, -1.46, 38.18], [-5.42, -0.45, 38.18], [-7.86, -2.08, 37.49], [-14.56, -9.6, 37.49], [-3.88, -7.47, 36.56], [-8.77, -0.95, 36.56], [-9.69, -2.06, 35.64], [-12.74, -9.61, 35.63], [-5.41, -1.47, 34.93], [-2.36, -0.44, 34.93], [-11.21, -9.1, 34.0], [-6.33, -9.1, 34.01], [-7.23, -1.46, 33.08], [-0.53, -0.45, 33.08], [-12.75, -8.59, 32.38], [-9.67, -3.09, 32.38], [-8.77, -0.95, 31.45], [-3.88, -7.47, 31.46], [-4.81, -8.56, 30.51], [-7.84, -3.1, 30.54], [-10.24, -1.51, 29.89], [-7.27, -0.44, 29.82], [-6.36, -9.06, 28.88], [-11.22, -9.07, 28.94], [-2.23, -1.39, 28.07], [-5.48, -0.42, 27.97], [-7.99, -2.17, 27.11], [-4.8, -9.52, 27.28], [-3.84, -7.52, 26.45], [-8.71, -0.79, 26.3], [-9.67, -1.17, 24.89], [-12.48, -9.47, 25.82], [-10.46, -4.6, 45.12], [-7.09, -3.81, 45.11], [-1.44, -2.58, 44.05], [-6.33, -2.58, 44.25], [-2.43, -4.72, 43.3], [-5.33, -3.71, 43.3], [-2.95, -2.07, 42.54], [-4.82, -6.35, 42.54], [-3.88, -4.21, 41.67], [-3.88, -0.95, 41.63], [-4.8, -2.06, 40.72], [-12.74, -6.36, 40.71], [-5.41, -4.72, 40.04], [-2.36, -3.7, 40.03], [-6.32, -2.58, 39.11], [-1.44, -2.58, 39.11], [-7.23, -4.72, 38.18], [-10.3, -3.71, 38.18], [-2.98, -5.33, 37.49], [-4.79, -3.09, 37.49], [-3.88, -0.95, 36.56], [-3.88, -4.21, 36.56], [-4.81, -5.32, 35.64], [-2.96, -3.1, 35.63], [-10.29, -4.73, 34.93], [-7.25, -3.69, 34.93], [-1.44, -2.58, 34.0], [-6.33, -2.58, 34.01], [-12.12, -4.72, 33.08], [-5.42, -3.71, 33.08], [-2.98, -2.08, 32.38], [-4.79, -6.34, 32.38], [-3.88, -4.21, 31.45], [-3.88, -0.95, 31.46], [-4.82, -2.05, 30.52], [-12.72, -6.35, 30.55], [-5.35, -4.79, 29.88], [-2.39, -3.69, 29.83], [-6.4, -2.53, 28.9], [-1.4, -2.59, 28.97], [-7.16, -4.66, 28.09], [-10.31, -3.75, 28.05], [-3.09, -5.43, 27.17], [-4.78, -3.02, 27.41], [-3.84, -1.06, 26.57], [-3.88, -4.08, 26.39], [-4.98, -4.61, 25.13], [-2.79, -3.02, 25.8]], "relaxed_positions_A": [[-7.59, -1.72, 6.72], [-7.09, -0.61, 7.61], [-5.57, -0.36, 8.03], [-7.98, -4.47, 8.47], [-9.44, -4.69, 9.15], [-5.14, -3.32, 9.76], [-9.22, -0.89, 10.32], [-9.71, -2.28, 10.96], [-8.57, -2.94, 11.89], [-6.14, -1.95, 11.82], [-7.33, -2.44, 12.79], [-7.86, -1.22, 13.7], [-6.8, -3.66, 13.7], [-7.33, 0.0, 14.62], [-6.11, -0.53, 15.53], [-8.55, -4.36, 15.53], [-9.77, -4.89, 16.44], [-5.41, -3.66, 17.35], [-9.24, -1.22, 17.35], [-9.77, -2.44, 18.26], [-8.57, -2.87, 19.28], [-6.12, -1.91, 19.14], [-7.2, -2.6, 20.12], [-7.33, -1.61, 21.38], [-6.61, -3.99, 20.7], [-7.4, -0.13, 22.0], [-11.32, -9.64, 23.26], [-8.04, -4.34, 22.9], [-9.6, -4.04, 23.22], [-9.92, -2.54, 22.64], [-2.71, -1.72, 6.72], [-2.2, -0.61, 7.61], [-0.68, -0.36, 8.03], [-3.1, -4.47, 8.47], [-4.55, -4.69, 9.15], [-10.03, -3.32, 9.76], [-4.33, -0.89, 10.32], [-4.83, -2.28, 10.96], [-3.69, -2.94, 11.89], [-1.26, -1.95, 11.82], [-2.44, -2.44, 12.79], [-2.97, -1.22, 13.7], [-1.92, -3.66, 13.7], [-2.44, 0.0, 14.62], [-1.22, -0.53, 15.53], [-3.66, -4.36, 15.53], [-4.89, -4.89, 16.44], [-10.3, -3.66, 17.35], [-4.36, -1.22, 17.35], [-4.89, -2.44, 18.26], [-3.67, -2.98, 19.13], [-1.24, -1.95, 19.19], [-2.48, -2.48, 20.08], [-3.01, -1.31, 21.05], [-2.1, -3.79, 20.91], [-7.52, -9.77, 21.91], [-1.65, -0.4, 23.13], [-3.28, -4.72, 23.12], [-4.53, -5.55, 23.77], [-4.47, -1.13, 24.48], [-7.59, -6.61, 6.72], [-7.09, -5.5, 7.61], [-5.57, -5.24, 8.03], [-7.98, -9.35, 8.47], [-9.44, -9.57, 9.15], [-5.14, -8.21, 9.76], [-9.22, -5.77, 10.32], [-9.71, -7.17, 10.96], [-8.57, -7.82, 11.89], [-6.14, -6.84, 11.82], [-7.33, -7.33, 12.79], [-7.86, -6.11, 13.7], [-6.8, -8.55, 13.7], [-7.33, -4.89, 14.62], [-6.11, -5.41, 15.53], [-8.55, -9.24, 15.53], [-4.89, 0.0, 16.44], [-5.41, -8.55, 17.35], [-9.24, -6.11, 17.35], [-9.77, -7.33, 18.26], [-8.54, -7.85, 19.17], [-6.1, -6.83, 19.2], [-7.3, -7.42, 20.1], [-7.75, -6.28, 21.15], [-6.8, -8.71, 20.93], [-7.02, -5.03, 21.87], [-5.74, -5.54, 22.71], [-8.85, -9.1, 22.56], [-9.81, -9.55, 23.79], [-9.84, -4.08, 24.78], [-12.48, -6.61, 6.72], [-11.97, -5.5, 7.61], [-10.45, -5.24, 8.03], [-12.87, -9.35, 8.47], [-14.32, -9.57, 9.15], [-10.03, -8.21, 9.76], [-4.33, -5.77, 10.32], [-4.83, -7.17, 10.96], [-13.46, -7.82, 11.89], [-11.03, -6.84, 11.82], [-12.21, -7.33, 12.79], [-12.74, -6.11, 13.7], [-11.69, -8.55, 13.7], [-2.44, -4.89, 14.62], [-10.99, -5.41, 15.53], [-13.44, -9.24, 15.53], [0.0, 0.0, 16.44], [-10.3, -8.55, 17.35], [-4.36, -6.11, 17.35], [-4.89, -7.33, 18.26], [-13.44, -7.84, 19.17], [-10.98, -6.88, 19.23], [-12.2, -7.47, 20.11], [-12.57, -6.33, 21.19], [-11.85, -8.84, 20.87], [-12.01, -5.01, 21.93], [-10.51, -5.18, 22.49], [-8.92, -0.02, 22.56], [-9.95, -1.05, 23.26], [-4.14, -6.98, 24.35], [-5.56, -7.85, 45.18], [-11.98, -7.06, 45.18], [-6.32, -5.83, 44.11], [-11.21, -5.83, 44.31], [-7.31, -7.96, 43.36], [-10.21, -6.95, 43.37], [-7.83, -5.32, 42.6], [-9.7, -9.6, 42.61], [-8.76, -7.46, 41.74], [-8.76, -4.2, 41.69], [-9.68, -5.31, 40.78], [-7.85, -9.61, 40.77], [-10.29, -7.97, 40.1], [-7.24, -6.94, 40.1], [-11.21, -5.83, 39.17], [-6.32, -5.83, 39.17], [-12.11, -7.96, 38.24], [-5.41, -6.95, 38.25], [-7.86, -8.58, 37.55], [-9.67, -6.33, 37.55], [-8.76, -4.2, 36.62], [-8.76, -7.46, 36.62], [-9.69, -8.57, 35.7], [-7.84, -6.35, 35.7], [-5.4, -7.97, 34.99], [-12.13, -6.94, 34.99], [-6.32, -5.83, 34.07], [-11.21, -5.83, 34.07], [-7.22, -7.96, 33.14], [-10.3, -6.95, 33.14], [-7.86, -5.32, 32.44], [-9.67, -9.59, 32.45], [-8.76, -7.46, 31.52], [-8.76, -4.2, 31.52], [-9.69, -5.29, 30.58], [-7.83, -9.62, 30.59], [-10.26, -7.99, 29.88], [-7.24, -6.95, 29.86], [-11.26, -5.82, 28.91], [-6.28, -5.84, 28.97], [-12.14, -7.9, 28.12], [-5.45, -6.95, 27.97], [-7.91, -8.64, 27.16], [-9.75, -6.42, 27.22], [-8.76, -4.36, 26.53], [-8.78, -7.45, 26.23], [-9.66, -8.39, 25.02], [-7.75, -6.34, 25.6], [-5.56, -1.34, 45.18], [-2.2, -0.55, 45.18], [-11.21, -9.09, 44.11], [-6.32, -9.09, 44.31], [-7.31, -1.45, 43.36], [-0.44, -0.44, 43.37], [-12.71, -8.57, 42.6], [-9.7, -3.09, 42.61], [-8.76, -0.94, 41.74], [-3.88, -7.46, 41.69], [-4.8, -8.56, 40.78], [-7.85, -3.1, 40.77], [-10.29, -1.46, 40.1], [-7.24, -0.43, 40.1], [-6.32, -9.09, 39.17], [-11.21, -9.09, 39.17], [-2.34, -1.45, 38.24], [-5.41, -0.44, 38.25], [-7.86, -2.07, 37.55], [-14.55, -9.59, 37.55], [-3.88, -7.46, 36.62], [-8.76, -0.94, 36.62], [-9.69, -2.06, 35.7], [-12.73, -9.6, 35.7], [-5.4, -1.46, 34.99], [-2.36, -0.43, 34.99], [-11.21, -9.09, 34.07], [-6.32, -9.09, 34.07], [-7.22, -1.45, 33.14], [-0.53, -0.44, 33.14], [-12.74, -8.58, 32.44], [-9.67, -3.08, 32.45], [-8.76, -0.94, 31.52], [-3.88, -7.46, 31.52], [-4.8, -8.55, 30.57], [-7.83, -3.1, 30.6], [-10.24, -1.5, 29.89], [-7.27, -0.43, 29.85], [-6.34, -9.06, 28.91], [-11.22, -9.06, 28.97], [-2.25, -1.41, 28.08], [-5.48, -0.4, 27.98], [-7.98, -2.16, 27.1], [-4.81, -9.54, 27.24], [-3.85, -7.49, 26.43], [-8.68, -0.78, 26.28], [-9.61, -1.19, 24.86], [-12.45, -9.45, 25.83], [-10.45, -4.59, 45.18], [-7.09, -3.8, 45.18], [-1.44, -2.57, 44.11], [-6.32, -2.57, 44.31], [-2.43, -4.71, 43.36], [-5.33, -3.7, 43.37], [-2.94, -2.06, 42.6], [-4.81, -6.34, 42.61], [-3.88, -4.2, 41.74], [-3.88, -0.94, 41.69], [-4.8, -2.05, 40.78], [-12.74, -6.35, 40.77], [-5.41, -4.72, 40.1], [-2.35, -3.69, 40.1], [-6.32, -2.57, 39.17], [-1.44, -2.57, 39.17], [-7.22, -4.71, 38.24], [-10.3, -3.7, 38.25], [-2.97, -5.32, 37.55], [-4.78, -3.08, 37.55], [-3.88, -0.94, 36.62], [-3.88, -4.2, 36.62], [-4.8, -5.31, 35.7], [-2.96, -3.09, 35.7], [-10.29, -4.72, 34.99], [-7.24, -3.68, 34.99], [-1.43, -2.57, 34.07], [-6.32, -2.57, 34.07], [-12.11, -4.71, 33.14], [-5.41, -3.7, 33.14], [-2.97, -2.07, 32.44], [-4.78, -6.33, 32.45], [-3.88, -4.2, 31.52], [-3.88, -0.94, 31.52], [-4.82, -2.02, 30.58], [-12.71, -6.35, 30.61], [-5.35, -4.78, 29.9], [-2.38, -3.67, 29.86], [-6.39, -2.52, 28.91], [-1.4, -2.58, 28.97], [-7.16, -4.67, 28.11], [-10.3, -3.75, 28.05], [-3.07, -5.4, 27.19], [-4.77, -2.99, 27.39], [-3.85, -1.01, 26.51], [-3.85, -4.06, 26.38], [-4.93, -4.67, 25.14], [-2.76, -3.01, 25.78]], "largest_force_eV_per_A": 0.076}, "notes_on_the_results": {"warnings": ["SiO₂'s bare levels, and so the dipole, are those of its partly filled plane, and may be far from a real surface's. So may the line-up, where the crystals hardly bond.", "The joined cell has rearranged, moving an atom of O in SiO₂ by 2.5 Å, and another search could end elsewhere.", "Alone, the slab of SiO₂ has rearranged, moving an atom of O by 2.5 Å. Its bare levels are that slab's, and the work is measured against it.", "The method joins the film to the table's slab again only where under 0.5 J/m² of work is left, so this joined cell is the search's own, and may not be the lowest. A lower one would have a higher work, and could have another line-up and dipole.", "The comparison with measurements had each search's own bare slabs and joined cell, so it doesn't test a work that is found this way."]}, "run_times": ["structure search with the learned potential PET-MAD and D3 (264 atoms): 704 s on 16 vCPUs (Intel Xeon).", "r²SCAN+rVV10 potentials and edges of a bulk crystal in our DFT code (6 atoms): 6 s on 16 vCPUs (AMD EPYC).", "HSE06 band edges of a bulk crystal in our DFT code (6 atoms): 8 s on 16 vCPUs (AMD EPYC).", "r²SCAN+rVV10 potentials and edges of a bulk crystal in our DFT code (12 atoms): 6 s on 16 vCPUs (AMD EPYC).", "HSE06 band edges of a bulk crystal in our DFT code (12 atoms): 31 s on 16 vCPUs (AMD EPYC).", "r²SCAN+rVV10 relaxation of a slab in our DFT code, 2 runs (144 to 264 atoms): 729 to 6,484 s each on 16 vCPUs (AMD EPYC).", "r²SCAN+rVV10 single point of a slab in our DFT code, 2 runs (144 to 264 atoms): 524 to 6,441 s each on 16 vCPUs (AMD EPYC, Intel Xeon).", "r²SCAN+rVV10 relaxation of a slab in our DFT code (120 atoms): 132 s on 16 vCPUs (AMD EPYC).", "r²SCAN+rVV10 single point of a slab in our DFT code (120 atoms): 44 s on 16 vCPUs (AMD EPYC).", "r²SCAN+rVV10 single point of the table's slab in our DFT code (120 atoms): 133 s on 16 vCPUs (Intel Xeon).", "HSE06 band edges of SiO₂, at listed points and over the zone, in our DFT code (6 atoms): 9 s on 16 vCPUs (AMD EPYC).", "HSE06 band edges of GdVO₄, at listed points and over the zone, in our DFT code (12 atoms): 28 s on 16 vCPUs (Intel Xeon)."]}